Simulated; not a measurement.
{"series": "Diffusion of Si along the Σ7 (21-30)[0001] symmetric tilt boundary of metals", "what_changes": "the host", "about": "These values are gathered from the members' own records, and the series may have further members that aren't given here. A pair of members is compared in the methods that have both. The methods disagree on it if two put it in opposite orders, each by more than any stated margin, and it's otherwise too close to tell if one is within that margin. Signs are counted likewise. A percentage is null where the mean size is within the margin. Agreement between methods doesn't show that they're right.", "quantities": [{"quantity": "activation energy in the easiest direction, in eV", "methods_and_checks": [{"for": ["Co (hcp)"], "about": "Each activation energy counts from the lowest state in its own cell, so a boundary that binds the mover can have a higher one than the crystal and still carry more. H, B, C, N and O were made to travel only as interstitials. This sort missed its lab check, of activation energies in metals. Differences between guests in one metal were off by 0.41 eV, or 148% of their measured size. Differences between metals' self-diffusion were off by 0.50 eV, or 54% of their measured size. Most guests' measurements are of the triple product, which includes segregation, and were compared with the route's top over the guest in the perfect crystal. The median of three of our higher-energy boundaries stood for a polycrystal. Each was taken in its easiest direction, though a real polycrystal needs the harder ones too."}, {"for": ["Ru (hcp)"], "about": "r²SCAN forms and saddles in the DFT code, from a learned potential's search, with the other methods as single points on those structures, scaled to their own lattices. They're at 0 K, with one defect in a small periodic cell. Each activation energy counts from the lowest state in its own cell, so a boundary that binds the mover can have a higher one than the crystal and still carry more. H, B, C, N and O were made to travel only as interstitials. This sort missed its lab check, of activation energies in metals. Differences between guests in one metal were off by 0.41 eV, or 148% of their measured size. Differences between metals' self-diffusion were off by 0.50 eV, or 54% of their measured size. Most guests' measurements are of the triple product, which includes segregation, and were compared with the route's top over the guest in the perfect crystal. The median of three of our higher-energy boundaries stood for a polycrystal. Each was taken in its easiest direction, though a real polycrystal needs the harder ones too."}], "members": [{"member": "Co (hcp)"}, {"member": "Ru (hcp)", "r²SCAN": 1.92, "PBEsol": 2.07, "RPBE": 1.78}]}, {"quantity": "segregation energy of the lowest state, in eV (negative where it's bound)", "methods_and_checks": [{"for": ["Co (hcp)"], "about": "Each activation energy counts from the lowest state in its own cell, so a boundary that binds the mover can have a higher one than the crystal and still carry more. H, B, C, N and O were made to travel only as interstitials. This sort missed its lab check, of activation energies in metals. Differences between guests in one metal were off by 0.41 eV, or 148% of their measured size. Differences between metals' self-diffusion were off by 0.50 eV, or 54% of their measured size. Most guests' measurements are of the triple product, which includes segregation, and were compared with the route's top over the guest in the perfect crystal. The median of three of our higher-energy boundaries stood for a polycrystal. Each was taken in its easiest direction, though a real polycrystal needs the harder ones too."}, {"for": ["Ru (hcp)"], "about": "r²SCAN forms and saddles in the DFT code, from a learned potential's search, with the other methods as single points on those structures, scaled to their own lattices. They're at 0 K, with one defect in a small periodic cell. Each activation energy counts from the lowest state in its own cell, so a boundary that binds the mover can have a higher one than the crystal and still carry more. H, B, C, N and O were made to travel only as interstitials. This sort missed its lab check, of activation energies in metals. Differences between guests in one metal were off by 0.41 eV, or 148% of their measured size. Differences between metals' self-diffusion were off by 0.50 eV, or 54% of their measured size. Most guests' measurements are of the triple product, which includes segregation, and were compared with the route's top over the guest in the perfect crystal. The median of three of our higher-energy boundaries stood for a polycrystal. Each was taken in its easiest direction, though a real polycrystal needs the harder ones too."}], "members": [{"member": "Co (hcp)"}, {"member": "Ru (hcp)", "r²SCAN": -1.37, "PBEsol": -1.42, "RPBE": -1.31}]}, {"quantity": "activation energy in the easiest direction less the perfect crystal's, in eV", "methods_and_checks": [{"for": ["Co (hcp)"], "about": "Each activation energy counts from the lowest state in its own cell, so a boundary that binds the mover can have a higher one than the crystal and still carry more. H, B, C, N and O were made to travel only as interstitials. This sort missed its lab check, of activation energies in metals. Differences between guests in one metal were off by 0.41 eV, or 148% of their measured size. Differences between metals' self-diffusion were off by 0.50 eV, or 54% of their measured size. Most guests' measurements are of the triple product, which includes segregation, and were compared with the route's top over the guest in the perfect crystal. The median of three of our higher-energy boundaries stood for a polycrystal. Each was taken in its easiest direction, though a real polycrystal needs the harder ones too."}, {"for": ["Ru (hcp)"], "about": "r²SCAN forms and saddles in the DFT code, from a learned potential's search, with the other methods as single points on those structures, scaled to their own lattices. They're at 0 K, with one defect in a small periodic cell. Each activation energy counts from the lowest state in its own cell, so a boundary that binds the mover can have a higher one than the crystal and still carry more. H, B, C, N and O were made to travel only as interstitials. This sort missed its lab check, of activation energies in metals. Differences between guests in one metal were off by 0.41 eV, or 148% of their measured size. Differences between metals' self-diffusion were off by 0.50 eV, or 54% of their measured size. Most guests' measurements are of the triple product, which includes segregation, and were compared with the route's top over the guest in the perfect crystal. The median of three of our higher-energy boundaries stood for a polycrystal. Each was taken in its easiest direction, though a real polycrystal needs the harder ones too."}], "members": [{"member": "Co (hcp)"}, {"member": "Ru (hcp)", "r²SCAN": -2.4, "PBEsol": -2.55, "RPBE": -2.24}]}, {"quantity": "activation energy of that mover's dilute flux in the easiest direction less the perfect crystal's, in eV (with the segregation energy counted)", "methods_and_checks": [{"for": ["Co (hcp)"], "about": "Each activation energy counts from the lowest state in its own cell, so a boundary that binds the mover can have a higher one than the crystal and still carry more. H, B, C, N and O were made to travel only as interstitials. This sort missed its lab check, of activation energies in metals. Differences between guests in one metal were off by 0.41 eV, or 148% of their measured size. Differences between metals' self-diffusion were off by 0.50 eV, or 54% of their measured size. Most guests' measurements are of the triple product, which includes segregation, and were compared with the route's top over the guest in the perfect crystal. The median of three of our higher-energy boundaries stood for a polycrystal. Each was taken in its easiest direction, though a real polycrystal needs the harder ones too."}, {"for": ["Ru (hcp)"], "about": "r²SCAN forms and saddles in the DFT code, from a learned potential's search, with the other methods as single points on those structures, scaled to their own lattices. They're at 0 K, with one defect in a small periodic cell. Each activation energy counts from the lowest state in its own cell, so a boundary that binds the mover can have a higher one than the crystal and still carry more. H, B, C, N and O were made to travel only as interstitials. This sort missed its lab check, of activation energies in metals. Differences between guests in one metal were off by 0.41 eV, or 148% of their measured size. Differences between metals' self-diffusion were off by 0.50 eV, or 54% of their measured size. Most guests' measurements are of the triple product, which includes segregation, and were compared with the route's top over the guest in the perfect crystal. The median of three of our higher-energy boundaries stood for a polycrystal. Each was taken in its easiest direction, though a real polycrystal needs the harder ones too."}], "members": [{"member": "Co (hcp)"}, {"member": "Ru (hcp)", "r²SCAN": -3.77, "PBEsol": -3.98, "RPBE": -3.54}]}]}